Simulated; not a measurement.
{"formula": "MnSbO2At", "space_group": "P2_1/m", "property": "relaxed structure and formation energy", "method": {"name": "r²SCAN+rVV10", "program": "our DFT code", "known_error": "On layered crystals in our tests, it missed measured formation enthalpies by 0.08 eV per atom and volumes by 1.9% on average."}, "notes": ["DFT took every step of the relaxation. No distortion of lower symmetry was looked for, except any that an order of spins or orbitals brings, so the crystal may be unstable against one.", "The values with spin–orbit coupling rest on a further run, with no atom moved and the spins started along c. All the others leave it out. In our tests on six compounds, our DFT code and VASP differed by 0.01 eV per atom on average in the coupling's effect on the formation energy.", "The hull is built from a list of measured and predicted phases of these elements, in the same method. Most of those were relaxed by a learned potential and then loosely by DFT, which in a few left the potential's cell as it was.", "A label such as O1 counts that element's sites, in the structure's order.", "Our list of phases has no other structure of this formula, so none was compared.", "Nearly all the compounds of At from which the hull is built are copies of like elements' compounds, so a missing competing phase is likelier than usual.", "Spin–orbit coupling, left out unless a result names it, is strong in At. In our r²SCAN tests it raised four astatides' formation energies by 0.2 eV per At atom, lowered KAtF₄'s by as much, and narrowed the astatides' gaps by up to 0.9 eV.", "Astatine has no stable isotope, so this crystal is radioactive.", "Its gap is called direct or indirect in the zone of the magnetic cell, which is twice as large as the crystal's primitive cell and folds its bands.", "Without a U, the gap in r²SCAN+rVV10 of a compound with moments on an open d shell can be several times too narrow.", "With spin–orbit coupling a gap in r²SCAN+rVV10 is usually too narrow, so it needn't be nearer the real one than the gap without.", "r²SCAN+rVV10 can choose the wrong magnetic order, or give one to a crystal that really has none."], "caution": "Some of these results are doubtful; see the notes after them.", "structure": {"cell": {"a": 7.191, "b": 4.099, "c": 7.353, "beta": 92.3}, "sites": [["Mn", "2e", 0.132, 0.25, 0.0885], ["Sb", "2e", 0.6183, 0.25, 0.1595], ["O", "2e", 0.4021, 0.25, 0.9558], ["O", "2e", 0.8502, 0.25, 0.0096], ["At", "2e", 0.236, 0.25, 0.4513]], "relaxed_in": "r²SCAN+rVV10", "before_relaxation": {"source": "a guess, made by putting other elements into another crystal's structure, with its cell estimated from like compounds, by learned potentials and a fit to DFT's volumes", "space_group": "P2_1/m", "cell": {"a": 7.192, "b": 3.944, "c": 7.43, "beta": 99.37}, "sites": [["Mn", "2e", 0.129, 0.25, 0.0979], ["Sb", "2e", 0.6161, 0.25, 0.161], ["O", "2e", 0.4027, 0.25, 0.9572], ["O", "2e", 0.8519, 0.25, 0.0106], ["At", "2e", 0.2354, 0.25, 0.4546]]}}, "values": {"formation_energy_eV_per_atom": -1.278, "energy_above_hull_meV_per_atom": 97, "band_gap_eV": 1.63, "gap_is_direct": false, "least_direct_gap_eV": 1.88, "density_g_per_cm3": 6.42, "volume_Å3_per_atom": 21.66, "magnetic_order": "antiferromagnetic", "kind_of_order_is_decided_in_this_method": true, "net_moment_μB_per_formula_unit": 0.0, "formation_energy_with_spin_orbit_eV_per_atom": -1.235, "band_gap_with_spin_orbit_eV": 0.99, "dimensions_of_bonding": 2, "is_polar": false, "nearest_neighbours_Å": {"Sb–O": 2.04, "Mn–O": 2.09, "Mn–At": 2.74}, "neighbours": {"Mn": "4 O (1 at 2.09, 2 at 2.18 and 1 at 2.21 Å) and 1 At at 2.74 Å [MnO₄At square pyramid]", "Sb": "4 O (1 at 2.04, 1 at 2.12 and 2 at 2.22 Å), 3 Mn (2 at 3.32 and 1 at 3.52 Å), 2 Sb at 3.50 Å and 3 At (1 at 3.55 and 2 at 3.64 Å)", "O1": "3 Sb (1 at 2.12 and 2 at 2.22 Å) and 1 Mn at 2.21 Å", "O2": "1 Sb at 2.04 Å and 3 Mn (1 at 2.09 and 2 at 2.18 Å)", "At": "1 Mn at 2.74 Å and 3 Sb (1 at 3.55 and 2 at 3.64 Å)"}, "shortest_distances_of_other_pairs_Å": {"Mn–Mn": 3.05}, "lowest_mixture_of_other_formulas": [{"formula": "Mn3O4", "space_group": "I4_1/amd", "share_of_atoms": 0.467, "formation_energy_eV_per_atom": -2.125}, {"formula": "Sb3O4At", "space_group": "P2_1/c", "share_of_atoms": 0.267, "formation_energy_eV_per_atom": -1.251, "structure_is_by_analogy": true}, {"formula": "SbAt3", "space_group": "R-3", "share_of_atoms": 0.222, "formation_energy_eV_per_atom": -0.224, "structure_is_by_analogy": true}, {"formula": "Sb", "share_of_atoms": 0.044}], "energy_above_that_mixture_meV_per_atom": 97}, "notes_on_the_results": {"notes": ["Through its 4 O, Mn shares edges with 2 Mn and 2 Sb, and corners with 2 Mn (Mn–O–Mn 140°) and 2 Sb. Through its 4 O, Sb shares edges with 2 Mn and 2 Sb, and corners with 2 Mn and 2 Sb (Sb–O–Sb 135°). That count leaves out At.", "The strongest bonds, judged by their lengths, form layers, and the shortest contact between those is Sb–At at 3.64 Å.", "The formation energy is relative to antiferromagnetic δ-Mn (lower in r²SCAN+rVV10 than its usual form), rhombohedral Sb, O₂ molecules and solid At₂ (a calculated form, as the solid has never been made).", "The relaxed crystal is itself among the listed phases, one built by analogy with a form of MnSbO₂I.", "In its magnetic order, a distortion strains the crystal by up to 0.4% and shifts atoms by up to 0.03 Å, which is averaged out in the structure that is given.", "Its band edges weren't searched for again with spin–orbit coupling, so its gap with that may be too wide."]}, "run_times": {"relaxation_and_ground_state": ["Our DFT code, r²SCAN+rVV10 single point, 6 runs (10 atoms, spin-polarised): from 20 s (48 k-points, light settings) to 45 s (54 k-points, light settings) on 4 vCPUs, summing to 3.0 min.", "Our DFT code, r²SCAN+rVV10 single point, 10 runs (20 atoms, spin-polarised, light settings): from 9 s (24 k-points) to 19 s (3×3×3 k-mesh) on 16 vCPUs, summing to 2.4 min.", "Our DFT code, r²SCAN+rVV10 relaxation, unconverged (10 atoms, 50 k-points, spin-polarised, 30 steps): 3.7 min on 16 vCPUs (AMD EPYC).", "Our DFT code, r²SCAN+rVV10 relaxation, 4 runs (spin-polarised): from 59 s (10 atoms, 180 k-points, 2 steps) to 13 min (20 atoms, 24 k-points, 31 steps) on 16 vCPUs, summing to 17 min.", "Our DFT code, r²SCAN+rVV10 single point with band energies, 3 runs (20 atoms, spin-polarised): from 33 s (3×3×3 k-mesh, bands at 13 k-points) to 2.5 min (120 k-points, bands at 116 k-points) on 16 vCPUs, summing to 3.8 min.", "Our DFT code, r²SCAN+rVV10+SOC single point with band energies (20 atoms, 3×3×3 k-mesh, bands at 13 k-points): 6.7 min on 16 vCPUs (Intel Xeon).", "Together these used 9.0 vCPU-hours."]}}